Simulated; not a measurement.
{"material": "amorphous Ge₂₈Si₉Se₆₃", "family": "chalcogenide glasses", "design": {"Ge": 28, "As": 0, "Sb": 0, "Si": 9, "Ga": 0, "chalcogens": {"Se": 100}}, "nominal_atomic_percent": {"Ge": 28, "Si": 9, "Se": 63.0}, "method": "One small cell of this glass, which a learned potential quenched from the melt. r²SCAN-D3 in the DFT code relaxed the atoms without spin, in a cell whose volume the potential had set, and HSE06 was run on the result. A gap lies between a cell's highest filled and lowest empty levels at Γ. The gap without tail states leaves about four orbitals per hundred atoms out of each band. The formation energy is from the elements' crystals, with no correction. The quench is many orders of magnitude faster than any real melt's, and the glass has no hydrogen or pores, so a deposited film may be denser or lighter. This composition may crystallise or unmix when it is really melted. In tests r²SCAN-D3 lowered the potential's resting cells by 20 to 75 meV/atom, so the potential's structures are approximate.", "check_against_measurements": "None of these values has been checked against measurements.", "atoms_in_the_cell": {"Ge": 22, "Se": 49, "Si": 7}, "shows_crystalline_order": false, "formation_energy_ev_per_atom": -0.24, "r2scan_gap_ev": 1.12, "r2scan_gap_without_tail_states_ev": 1.809, "hse06_gap_ev": 1.562, "hse06_gap_without_tail_states_ev": 2.357, "relaxation": {"converged": true, "steps": 19, "energy_change_ev": -1.576, "largest_force_left_ev_per_angstrom": 0.049}, "structure_from_the_learned_potential": {"cubic_cell_side_angstrom": 13.379, "positions_angstrom": {"Ge": [[9.895, 5.829, 0.98], [3.441, 7.153, 13.33], [0.745, 9.346, 10.165], [5.477, 8.823, 2.653], [7.212, 4.828, 8.709], [7.671, 8.064, 5.368], [11.073, 7.522, 5.085], [12.972, 2.573, 7.9], [5.556, 9.959, 12.486], [10.987, 10.386, 9.642], [10.509, 5.674, 8.324], [9.948, 2.215, 3.167], [0.89, 1.356, 0.663], [5.979, 3.73, 5.055], [13.276, 8.206, 2.116], [11.853, 9.733, 12.533], [9.133, 1.263, 5.307], [8.315, 2.686, 0.384], [2.32, 3.464, 5.723], [5.627, 10.639, 9.1], [11.11, 1.196, 6.846], [1.014, 9.01, 5.613]], "Se": [[6.4, 12.464, 7.798], [1.425, 1.149, 8.497], [7.194, 10.427, 10.858], [9.615, 9.137, 4.187], [10.022, 4.146, 12.354], [2.79, 7.436, 5.283], [13.04, 11.214, 8.904], [12.364, 6.332, 3.493], [11.036, 8.968, 1.189], [9.988, 0.012, 8.639], [2.601, 4.338, 3.542], [7.773, 6.653, 0.021], [13.183, 13.184, 2.12], [5.445, 1.838, 3.495], [0.478, 4.497, 6.771], [10.46, 11.458, 11.702], [0.079, 10.085, 3.748], [3.248, 8.662, 1.765], [0.752, 10.229, 12.525], [12.424, 12.885, 5.689], [2.086, 1.063, 4.855], [9.961, 1.028, 1.137], [9.424, 6.016, 5.975], [8.535, 6.786, 9.767], [5.408, 10.254, 4.621], [8.603, 4.124, 2.516], [1.359, 6.516, 12.323], [9.271, 9.887, 8.026], [12.168, 2.932, 3.896], [4.088, 4.964, 0.612], [6.543, 4.026, 10.965], [5.344, 8.542, 7.91], [12.55, 8.185, 6.881], [11.707, 8.226, 10.614], [2.86, 3.137, 11.183], [0.416, 0.339, 11.955], [3.942, 11.688, 12.241], [6.582, 6.886, 3.398], [0.274, 3.627, 0.62], [3.455, 11.328, 9.949], [12.525, 3.356, 10.135], [4.28, 3.569, 6.95], [8.727, 12.298, 5.143], [6.776, 10.127, 1.139], [2.361, 10.591, 6.825], [9.367, 3.568, 8.63], [7.267, 2.133, 6.464], [3.208, 1.199, 1.087], [4.804, 7.897, 11.577]], "Si": [[4.022, 9.181, 6.128], [3.265, 2.198, 3.121], [8.629, 12.007, 7.418], [8.223, 5.387, 11.59], [2.118, 4.443, 12.916], [13.214, 0.924, 4.093], [0.957, 2.039, 10.537]]}}, "structure_relaxed_by_dft": {"cubic_cell_side_angstrom": 13.379, "positions_angstrom": {"Ge": [[10.247, 5.589, 0.466], [3.356, 7.151, 0.189], [0.831, 9.307, 10.074], [5.363, 8.802, 2.814], [6.678, 5.418, 8.466], [7.691, 7.925, 5.405], [11.105, 7.437, 5.042], [13.017, 2.56, 7.928], [5.59, 10.063, 12.697], [11.042, 10.445, 9.668], [10.172, 5.108, 8.041], [10.073, 2.325, 3.012], [1.052, 1.264, 0.583], [5.758, 3.954, 5.112], [13.314, 8.155, 2.071], [11.93, 9.662, 12.557], [9.358, 1.389, 5.218], [7.994, 2.792, 0.518], [2.37, 3.496, 5.762], [5.689, 10.682, 9.269], [11.251, 1.181, 6.787], [0.945, 8.934, 5.735]], "Se": [[6.427, 12.503, 7.919], [1.415, 1.075, 8.472], [7.247, 10.244, 10.976], [9.628, 9.057, 4.256], [9.507, 3.793, 11.977], [2.812, 7.403, 5.601], [13.06, 11.259, 8.909], [12.383, 6.299, 3.453], [11.069, 8.89, 1.177], [10.078, 0.161, 8.604], [2.928, 4.398, 3.609], [8.164, 6.818, 13.236], [13.315, 13.098, 2.021], [5.647, 1.821, 3.704], [0.439, 4.446, 6.7], [10.468, 11.385, 11.773], [0.146, 9.972, 3.831], [3.086, 8.571, 2.045], [0.837, 10.092, 12.506], [12.505, 12.864, 5.596], [2.133, 1.139, 4.79], [9.72, 1.045, 1.118], [9.417, 5.814, 5.785], [8.693, 6.654, 9.481], [5.288, 10.284, 4.714], [8.904, 4.316, 2.435], [1.305, 6.536, 12.488], [9.291, 10.025, 8.051], [12.311, 2.911, 3.804], [4.053, 4.888, 0.601], [6.006, 4.81, 10.757], [5.251, 8.622, 8.116], [12.502, 7.939, 6.94], [11.721, 8.262, 10.528], [2.863, 3.233, 11.029], [0.718, 0.202, 11.885], [4.157, 11.923, 12.342], [6.444, 6.835, 3.432], [0.317, 3.52, 0.528], [3.532, 11.345, 10.153], [12.505, 3.253, 10.135], [4.247, 3.342, 7.092], [8.763, 12.469, 5.149], [6.71, 10.213, 1.382], [2.246, 10.615, 6.894], [8.296, 3.355, 8.369], [7.432, 2.271, 6.443], [3.391, 1.286, 1.108], [4.821, 7.974, 11.941]], "Si": [[3.975, 9.234, 6.304], [3.521, 2.211, 3.157], [8.662, 12.138, 7.44], [8.049, 5.487, 11.439], [2.125, 4.431, 12.826], [13.271, 0.868, 3.971], [1.015, 2.006, 10.524]]}}, "run_times": ["a learned potential's quench at 0.5 K/ps in LAMMPS, 4 melts to a run, 4 runs (400 atoms): 4,365 to 4,528 s each on 4 vCPUs (Intel Xeon).", "a learned potential's quench of 6 small cells in LAMMPS (79 atoms): 217 s on 4 vCPUs (AMD EPYC).", "r²SCAN-D3 relaxation, 6 runs (78 to 79 atoms): 94 to 580 s each on 16 vCPUs (AMD EPYC, Intel Xeon).", "r²SCAN-D3 single point, 6 runs (78 to 79 atoms): 9 to 46 s each on 16 vCPUs (AMD EPYC, Intel Xeon).", "HSE06 single point, 6 runs (78 to 79 atoms): 21 to 66 s each on 16 vCPUs (AMD EPYC, Intel Xeon)."]}